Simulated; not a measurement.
{"material": "Im-3m Ta(110) on F-43m AlSb(110)", "family": "metals on semiconductors and insulators", "design": {"substrate": "AlSb", "film": "Ta", "fit": 1}, "method": "One abrupt interface between two stoichiometric slabs in vacuum, at 0 K, with the film strained to the substrate. Indices are on the axes of each space group's standard setting. Each crystal was relaxed beforehand in r²SCAN+rVV10 in VASP. The learned potential PET-MAD ranked its faces and endings, and with D3 chose the arrangement, and but for magnetic metals and some other magnets set the film's thinning and inner displacements and each slab's far face, which DFT holds as they are. r²SCAN+rVV10 in our DFT code (PAW, 480 eV, dipole correction) relaxed up to 6 Å on each side of the interface, and the same atoms of each slab alone, for up to three pairs of endings. The values are those of the pair with the highest work of separation less the cost of its two cuts, which is the potential's less what the bare slabs gain in DFT. Band edges are those of the unstrained bulk crystals in HSE06, plus any spin–orbit shift from r²SCAN in VASP, lined up by the atoms' potentials in each slab's middle, and followed to the interface along any field there.", "check_against_measurements": {"summary": "The barriers were compared with published measurements on 249 pairs, whatever face was measured and with a pair's two barriers related by its measured gap, and were 0.45 eV off for electrons and 0.53 for holes (root mean square), with the largest misses on wide gaps. Their differences between two substrates under one metal beat predicting none, though for electrons only narrowly without the gaps of over 5 eV, but those between two metals on one substrate didn't: they were 0.44 eV off against 0.38, though 70% of those measured at 0.2 eV or more had the right sign. The works were compared with those of 62 pairs, mostly from liquid drops on ceramics or glass and then raised by 28% (the median by which the solid metals' calculated surface energies exceed their liquids' measured surface tensions), and were 0.76 J/m² too high on average, most of all on nitrides, SiC and diamond, and their differences were worse than predicting none (1.04 against 0.54 J/m²). The dipole is unchecked. Where two metals' barriers were calculated to differ by 0.65 eV or more, the measured difference was typically a third of that, so a ranking of metals is the calculation's, and may not hold in real contacts. The 25 electron barriers that were calculated at 0.6 eV or less, with 1.5 eV or more for holes, were 0.5 eV too low on average. About a fifth of the library was added after this comparison: most of its magnets, ordered alloys and semimetals, every crystal of over 24 atoms, and those with Pr, Nd or a noble gas. Eleven electron barriers with those metals, seven of them Cr's, were then 0.77 eV off, or 0.43 without Cr on BN, which was 2.2 eV too low. Three more were stopped unfinished.", "properties": {"electron barrier": {"bar": "missed, with an error in a change of substrate of 0.63 eV, against a bar of 0.40 and 1.31 for predicting no change", "least_change_taken_as_resolved": "0.65 eV"}, "hole barrier": {"bar": "missed, with an error in a change of substrate of 0.80 eV, against a bar of 0.40 and 1.71 for predicting no change", "least_change_taken_as_resolved": "0.8 eV"}}, "failed": {"a barrier's change between two metals on one substrate": "an error of 0.44 eV, against a bar of 0.40 and 0.38 for predicting no change", "work of separation": "an error in a change of 1.04 J/m², against a bar of 0.45 and 0.54 for predicting no change"}}, "known_limit": "Against measurements of liquid metals on crystals with a gap, this method's works of separation did worse than predicting no change. They are those of ideal, clean faces, and can be many times the measured ones, above all on diamond, SiC and nitrides. Our DFT code often warns that a k-mesh, which is shifted off Γ, lacks the crystal's symmetry. For 107 bulk crystals with that warning, the HSE06 gaps were within 0.1 eV of VASP's. Its effect on the slabs is untested.", "warnings": ["Nothing tests how far the two crystals would react in time, or whether this interface could be grown. Other faces, endings or oxygen contents can give very different values."], "caution": "Some of these results are doubtful; see the notes after them.", "substrate": {"formula": "AlSb", "space_group": "F-43m", "lattice_lengths_A": [6.165, 6.165, 6.165], "face": "(110)", "cells_in_the_ending": 1, "outer_planes_before_relaxing": "AlSb, AlSb at 2.2 Å", "on_the_relaxed_bare_face": "each element's outermost atom lies at a depth of 0.0 Å for Sb and 0.8 Å for Al", "hse06_gap_eV": 1.55, "r2scan_rvv10_gap_without_spin_orbit_coupling_eV": 1.45, "spin_orbit_coupling_included": true, "bare_ionisation_energy_eV": 5.07, "bare_electron_affinity_eV": 3.51}, "film": {"formula": "Ta", "space_group": "Im-3m", "lattice_lengths_A": [3.294, 3.294, 3.294], "face": "(110)", "cells_in_the_ending": 1, "outer_planes_before_relaxing": "Ta, Ta at 2.3 Å", "note": "The lattice lengths are the unstrained crystal's, and the bare levels the strained film's.", "bare_work_function_eV": 4.89}, "fit": "17 cells of Ta(110) on 5 of AlSb(110), with [3-35] along [1-11], in 134.4 Å² and 195 atoms; the film is strained by +4.3% and −1.2% in the plane and −1.6% along its normal", "values": {"electron_barrier_eV": 0.8, "hole_barrier_eV": 0.76, "work_of_separation_J_per_m2": 2.5, "shortest_distance_across_A": 2.67, "interface_dipole_eV": 0.58}, "standard_errors": {}, "definitions": {"electron_barrier_eV": "The substrate's conduction edge less the Fermi level.", "hole_barrier_eV": "The Fermi level less the substrate's valence edge.", "work_of_separation_J_per_m2": "The energy to part the interface into two relaxed slabs, with the film still strained.", "shortest_distance_across_A": "The shortest distance between an atom of the substrate and one of the film.", "interface_dipole_eV": "How far joining raises the film's levels against the substrate's, from where a common vacuum level puts them."}, "search": ["the learned potential PET-MAD, with D3's dispersion, relaxed 32 placings, and has a work of separation of 2.52 J/m² for this one", "AlSb ends, before relaxing and in one cell of its face, in AlSb, AlSb at 2.2 Å"], "other_endings": [], "bonding": "shortest distance across 2.67 Å (Ta–Al, the film's atom first); contacts within 1.17 times their covalent radii and 0.7 Å of both atoms' shortest: Ta–Al 14.1 per nm² at 2.67–3.35 Å, Ta–Sb 13.4 per nm² at 2.74–3.34 Å", "structure": {"cell_A": [[-8.719, 6.165, 0.0], [-4.359, -12.33, 0.0], [0.0, 0.0, 48.0]], "symbols": "Al Sb Al Sb Al Sb Al Sb Al Sb Al Sb Al Sb Al Sb Al Sb Al Sb Al Sb Al Sb Al Sb Al Sb Al Sb Al Sb Al Sb Al Sb Al Sb Al Sb Al Sb Al Sb Al Sb Al Sb Al Sb Al Sb Al Sb Al Sb Al Sb Al Sb Al Sb Al Sb Al Sb Al Sb Al Sb Al Sb Al Sb Al Sb Al Sb Al Sb Al Sb Al Sb Al Sb Al Sb Al Sb Al Sb Al Sb Al Sb Al Sb Al Sb Al Sb Al Sb Al Sb Al Sb Al Sb Ta Ta Ta Ta Ta Ta Ta Ta Ta Ta Ta Ta Ta Ta Ta Ta Ta Ta Ta Ta Ta Ta Ta Ta Ta Ta Ta Ta Ta Ta Ta Ta Ta Ta Ta Ta Ta Ta Ta Ta Ta Ta Ta Ta Ta Ta Ta Ta Ta Ta Ta Ta Ta Ta Ta Ta Ta Ta Ta Ta Ta Ta Ta Ta Ta Ta Ta Ta Ta Ta Ta Ta Ta Ta Ta Ta Ta Ta Ta Ta Ta Ta Ta Ta Ta", "substrate_atoms": 110, "positions_from_the_learned_potential_A": [[-8.73, -5.68, 8.15], [-6.54, -4.43, 7.34], [-6.54, -3.11, 9.67], [-8.72, -1.56, 9.81], [-8.72, -6.14, 11.97], [-6.54, -4.59, 11.93], [-6.54, -3.08, 14.13], [-8.72, -1.54, 14.13], [-8.72, -6.17, 16.31], [-6.54, -4.62, 16.31], [-6.54, -3.08, 18.49], [-8.72, -1.54, 18.49], [-8.72, -6.17, 20.67], [-6.54, -4.62, 20.67], [-6.54, -3.08, 22.85], [-8.72, -1.54, 22.85], [-8.77, -6.18, 25.0], [-6.52, -4.79, 24.91], [-6.52, -3.03, 26.82], [-8.68, -1.53, 26.94], [-8.02, -6.25, 29.52], [-6.25, -3.97, 29.28], [-8.73, 0.49, 8.15], [-6.54, 1.73, 7.34], [-6.54, 3.06, 9.67], [-8.72, 4.61, 9.81], [-8.72, 0.02, 11.97], [-6.54, 1.57, 11.93], [-6.54, 3.08, 14.13], [-8.72, 4.62, 14.13], [-8.72, 0.0, 16.31], [-6.54, 1.54, 16.31], [-6.54, 3.08, 18.49], [-8.72, 4.62, 18.49], [-8.72, -0.0, 20.67], [-6.54, 1.54, 20.67], [-6.54, 3.08, 22.85], [-8.72, 4.62, 22.85], [-8.68, 0.13, 24.91], [-6.52, 1.67, 25.1], [-6.58, 3.2, 27.33], [-8.8, 4.73, 27.35], [-8.3, -1.01, 29.47], [-6.73, 1.44, 29.37], [-4.37, -5.68, 8.15], [-2.18, -4.43, 7.34], [-2.18, -3.11, 9.67], [-4.36, -1.56, 9.81], [-4.36, -6.14, 11.97], [-2.18, -4.59, 11.93], [-2.18, -3.08, 14.13], [-4.36, -1.54, 14.13], [-4.36, -6.17, 16.31], [-2.18, -4.62, 16.31], [-2.18, -3.08, 18.49], [-4.36, -1.54, 18.49], [-4.36, -6.17, 20.67], [-2.18, -4.62, 20.67], [-2.18, -3.08, 22.85], [-4.36, -1.54, 22.85], [-4.34, -6.3, 25.09], [-2.22, -4.67, 25.0], [-2.12, -3.15, 27.15], [-4.31, -1.59, 27.01], [-4.4, -6.13, 29.51], [-1.87, -4.76, 29.36], [-4.37, 0.49, 8.15], [-6.54, -10.6, 7.34], [-6.54, -9.27, 9.67], [-8.72, -7.72, 9.81], [-4.36, 0.02, 11.97], [-6.54, -10.76, 11.93], [-6.54, -9.25, 14.13], [-8.72, -7.71, 14.13], [-4.36, 0.0, 16.31], [-6.54, -10.79, 16.31], [-6.54, -9.25, 18.49], [-8.72, -7.71, 18.49], [-4.36, -0.0, 20.67], [-6.54, -10.79, 20.67], [-6.54, -9.25, 22.85], [-8.72, -7.71, 22.85], [-4.37, 0.08, 24.96], [-6.53, -10.78, 25.03], [-6.65, -9.23, 27.17], [-8.72, -7.57, 27.27], [-4.71, -0.79, 29.48], [-3.02, 1.73, 29.41], [-4.37, -11.84, 8.15], [-10.9, -4.43, 7.34], [-10.9, -3.11, 9.67], [-4.36, -7.72, 9.81], [-4.36, -12.31, 11.97], [-10.9, -4.59, 11.93], [-10.9, -3.08, 14.13], [-4.36, -7.71, 14.13], [-4.36, -12.33, 16.31], [-10.9, -4.62, 16.31], [-10.9, -3.08, 18.49], [-4.36, -7.71, 18.49], [-8.72, 6.17, 20.67], [-10.9, -4.62, 20.67], [-10.9, -3.08, 22.85], [-4.36, -7.71, 22.85], [-0.04, -0.03, 25.06], [-10.94, -4.66, 25.01], [-10.83, -3.06, 27.11], [-4.36, -7.78, 27.37], [-1.37, -0.63, 29.6], [-10.09, -4.12, 29.46], [-9.87, -1.51, 40.66], [-2.82, -7.85, 38.49], [-9.87, -1.5, 36.16], [-2.82, -7.85, 33.86], [-10.01, -1.55, 31.55], [-11.41, -4.04, 40.66], [-4.36, -10.39, 38.49], [-11.41, -4.04, 36.16], [-4.37, -10.38, 33.98], [-11.58, -4.05, 31.74], [-4.49, -8.03, 40.66], [-6.15, -8.21, 38.49], [-4.49, -8.03, 36.16], [-6.18, -8.21, 33.85], [-4.52, -8.02, 31.66], [-6.28, -5.86, 40.66], [-7.95, -6.04, 38.49], [-6.28, -5.86, 36.16], [-7.96, -6.03, 33.82], [-6.27, -5.85, 31.56], [-8.08, -3.68, 40.66], [-9.74, -3.86, 38.49], [-8.08, -3.68, 36.16], [-9.72, -3.85, 33.83], [-8.1, -3.64, 31.46], [-8.59, 5.75, 40.66], [-1.54, -0.6, 38.49], [-8.59, 5.75, 36.16], [-1.51, -0.6, 33.88], [-8.43, 5.71, 31.74], [-6.03, -10.57, 40.66], [-3.33, 1.58, 38.49], [-6.02, -10.57, 36.16], [-3.31, 1.59, 33.84], [-5.82, -10.58, 31.69], [-7.82, -8.4, 40.66], [-9.49, -8.57, 38.49], [-7.82, -8.39, 36.16], [-9.47, -8.59, 33.82], [-7.78, -8.39, 31.54], [-9.62, -6.22, 40.66], [-11.28, -6.4, 38.49], [-9.61, -6.22, 36.16], [-11.25, -6.42, 33.92], [-9.72, -6.26, 31.65], [-1.41, -2.96, 40.66], [-3.08, -3.13, 38.49], [-1.41, -2.95, 36.16], [-3.08, -3.13, 33.83], [-1.41, -2.88, 31.58], [-3.21, -0.78, 40.66], [-4.87, -0.96, 38.49], [-3.2, -0.78, 36.16], [-4.88, -0.95, 33.83], [-3.12, -0.73, 31.63], [-5.0, 1.4, 40.66], [-6.67, 1.22, 38.49], [-5.0, 1.4, 36.16], [-6.68, 1.22, 33.8], [-4.94, 1.42, 31.53], [-6.8, 3.57, 40.66], [-8.46, 3.39, 38.49], [-6.79, 3.57, 36.16], [-8.46, 3.37, 33.84], [-6.8, 3.48, 31.6], [-2.95, -5.49, 40.66], [-4.61, -5.67, 38.49], [-2.95, -5.49, 36.16], [-4.67, -5.66, 33.9], [-3.03, -5.48, 31.77], [-4.75, -3.32, 40.66], [-6.41, -3.5, 38.49], [-4.74, -3.32, 36.16], [-6.42, -3.47, 33.78], [-4.66, -3.23, 31.51], [-6.54, -1.14, 40.66], [-8.2, -1.32, 38.49], [-6.54, -1.14, 36.16], [-8.22, -1.32, 33.79], [-6.53, -1.11, 31.52], [-8.34, 1.03, 40.66], [-10.0, 0.85, 38.49], [-8.33, 1.03, 36.16], [-9.99, 0.86, 33.87], [-8.49, 1.01, 31.51]], "relaxed_positions_A": [[-8.73, -5.68, 8.15], [-6.54, -4.43, 7.34], [-6.54, -3.11, 9.67], [-8.72, -1.56, 9.81], [-8.72, -6.14, 11.97], [-6.54, -4.59, 11.93], [-6.54, -3.08, 14.13], [-8.72, -1.54, 14.13], [-8.72, -6.17, 16.31], [-6.54, -4.62, 16.31], [-6.54, -3.08, 18.49], [-8.72, -1.54, 18.49], [-8.72, -6.17, 20.67], [-6.54, -4.62, 20.67], [-6.54, -3.08, 22.85], [-8.72, -1.54, 22.85], [-8.75, -6.18, 25.01], [-6.51, -4.77, 24.92], [-6.54, -3.04, 26.87], [-8.7, -1.53, 26.98], [-8.04, -6.32, 29.52], [-6.23, -4.08, 29.3], [-8.73, 0.49, 8.15], [-6.54, 1.73, 7.34], [-6.54, 3.06, 9.67], [-8.72, 4.61, 9.81], [-8.72, 0.02, 11.97], [-6.54, 1.57, 11.93], [-6.54, 3.08, 14.13], [-8.72, 4.62, 14.13], [-8.72, 0.0, 16.31], [-6.54, 1.54, 16.31], [-6.54, 3.08, 18.49], [-8.72, 4.62, 18.49], [-8.72, 0.0, 20.67], [-6.54, 1.54, 20.67], [-6.54, 3.08, 22.85], [-8.72, 4.62, 22.85], [-8.68, 0.12, 24.94], [-6.52, 1.67, 25.1], [-6.59, 3.2, 27.34], [-8.81, 4.74, 27.33], [-8.27, -1.05, 29.53], [-6.77, 1.41, 29.38], [-4.37, -5.68, 8.15], [-2.18, -4.43, 7.34], [-2.18, -3.11, 9.67], [-4.36, -1.56, 9.81], [-4.36, -6.14, 11.97], [-2.18, -4.59, 11.93], [-2.18, -3.08, 14.13], [-4.36, -1.54, 14.13], [-4.36, -6.17, 16.31], [-2.18, -4.62, 16.31], [-2.18, -3.08, 18.49], [-4.36, -1.54, 18.49], [-4.36, -6.17, 20.67], [-2.18, -4.62, 20.67], [-2.18, -3.08, 22.85], [-4.36, -1.54, 22.85], [-4.33, -6.29, 25.1], [-2.21, -4.66, 25.0], [-2.14, -3.12, 27.17], [-4.34, -1.6, 27.0], [-4.37, -6.2, 29.51], [-1.93, -4.66, 29.4], [-4.37, 0.49, 8.15], [-6.54, -10.6, 7.34], [-6.54, -9.27, 9.67], [-8.72, -7.72, 9.81], [-4.36, 0.02, 11.97], [-6.54, -10.76, 11.93], [-6.54, -9.25, 14.13], [-8.72, -7.71, 14.13], [-4.36, 0.0, 16.31], [-6.54, -10.79, 16.31], [-6.54, -9.25, 18.49], [-8.72, -7.71, 18.49], [-4.36, 0.0, 20.67], [-6.54, -10.79, 20.67], [-6.54, -9.25, 22.85], [-8.72, -7.71, 22.85], [-4.37, 0.08, 24.97], [-6.53, -10.77, 25.02], [-6.63, -9.26, 27.2], [-8.71, -7.6, 27.25], [-4.73, -0.78, 29.47], [-3.03, 1.68, 29.43], [-4.37, -11.84, 8.15], [-10.9, -4.43, 7.34], [-10.9, -3.11, 9.67], [-4.36, -7.72, 9.81], [-4.36, -12.31, 11.97], [-10.9, -4.59, 11.93], [-10.9, -3.08, 14.13], [-4.36, -7.71, 14.13], [-4.36, -12.33, 16.31], [-10.9, -4.62, 16.31], [-10.9, -3.08, 18.49], [-4.36, -7.71, 18.49], [-8.72, 6.17, 20.67], [-10.9, -4.62, 20.67], [-10.9, -3.08, 22.85], [-4.36, -7.71, 22.85], [-0.03, -0.02, 25.05], [-10.93, -4.66, 25.01], [-10.82, -3.11, 27.17], [-4.35, -7.81, 27.35], [-1.25, -0.57, 29.64], [-10.05, -4.18, 29.51], [-9.88, -1.49, 40.67], [-2.82, -7.84, 38.51], [-9.87, -1.49, 36.18], [-2.81, -7.84, 33.91], [-10.0, -1.56, 31.58], [-11.42, -4.03, 40.67], [-4.36, -10.37, 38.51], [-11.41, -4.03, 36.18], [-4.37, -10.37, 34.01], [-11.59, -4.04, 31.77], [-4.49, -8.02, 40.67], [-6.16, -8.2, 38.51], [-4.49, -8.02, 36.18], [-6.19, -8.19, 33.9], [-4.54, -8.01, 31.72], [-6.29, -5.84, 40.67], [-7.95, -6.02, 38.51], [-6.28, -5.84, 36.18], [-7.95, -6.02, 33.86], [-6.28, -5.87, 31.59], [-8.08, -3.67, 40.67], [-9.75, -3.85, 38.51], [-8.08, -3.67, 36.18], [-9.7, -3.85, 33.87], [-8.05, -3.61, 31.5], [-8.59, 5.76, 40.67], [-1.54, -0.58, 38.51], [-8.59, 5.76, 36.18], [-1.54, -0.59, 33.93], [-8.43, 5.72, 31.81], [-6.03, -10.56, 40.67], [-3.34, 1.59, 38.51], [-6.03, -10.56, 36.18], [-3.34, 1.61, 33.89], [-5.82, -10.58, 31.72], [-7.83, -8.38, 40.67], [-9.49, -8.56, 38.51], [-7.82, -8.38, 36.18], [-9.47, -8.58, 33.86], [-7.82, -8.37, 31.59], [-9.62, -6.21, 40.67], [-11.28, -6.39, 38.51], [-9.62, -6.2, 36.18], [-11.24, -6.41, 33.97], [-9.71, -6.24, 31.67], [-1.41, -2.94, 40.67], [-3.08, -3.12, 38.51], [-1.41, -2.94, 36.18], [-3.09, -3.11, 33.86], [-1.4, -2.84, 31.6], [-3.21, -0.77, 40.67], [-4.87, -0.95, 38.51], [-3.21, -0.77, 36.18], [-4.88, -0.93, 33.87], [-3.13, -0.7, 31.64], [-5.0, 1.41, 40.67], [-6.67, 1.23, 38.51], [-5.0, 1.41, 36.18], [-6.68, 1.23, 33.86], [-4.96, 1.44, 31.56], [-6.8, 3.59, 40.67], [-8.46, 3.41, 38.51], [-6.8, 3.59, 36.18], [-8.47, 3.38, 33.88], [-6.78, 3.52, 31.62], [-2.95, -5.48, 40.67], [-4.62, -5.66, 38.51], [-2.95, -5.48, 36.18], [-4.67, -5.65, 33.94], [-3.02, -5.54, 31.81], [-4.75, -3.3, 40.67], [-6.41, -3.48, 38.51], [-4.75, -3.3, 36.18], [-6.41, -3.44, 33.81], [-4.63, -3.2, 31.51], [-6.54, -1.13, 40.67], [-8.21, -1.31, 38.51], [-6.54, -1.13, 36.18], [-8.22, -1.32, 33.83], [-6.5, -1.1, 31.57], [-8.34, 1.05, 40.67], [-10.0, 0.87, 38.51], [-8.34, 1.05, 36.18], [-9.99, 0.87, 33.92], [-8.51, 1.02, 31.55]], "largest_force_eV_per_A": 0.039}, "notes_on_the_results": {"warnings": ["The joined cell has rearranged, moving an atom of Al in AlSb by 1.4 Å, and another search could end elsewhere."]}, "run_times": ["structure search with the learned potential PET-MAD and D3 (195 atoms): 521 s on 16 vCPUs (AMD EPYC).", "r²SCAN+rVV10 potentials and edges of a bulk crystal in our DFT code (2 atoms): 8 s on 16 vCPUs (AMD EPYC).", "HSE06 band edges of a bulk crystal in our DFT code (2 atoms): 15 s on 16 vCPUs (AMD EPYC).", "r²SCAN+rVV10 relaxation of a slab in our DFT code, 3 runs (85 to 195 atoms): 55 to 784 s each on 16 vCPUs (AMD EPYC, Intel Xeon).", "r²SCAN+rVV10 single point of a slab in our DFT code (195 atoms): 631 s on 60 vCPUs (Intel Xeon).", "r²SCAN+rVV10 single point of a slab in our DFT code, 2 runs (85 to 110 atoms): 180 to 222 s each on 16 vCPUs (AMD EPYC)."]}